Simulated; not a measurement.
{"material": "C2/m Ni₃Sn₄(20-1) on I-42d CaGeN₂(110)", "family": "metals on semiconductors and insulators", "design": {"substrate": "CaGeN2", "film": "Ni3Sn4", "fit": 1}, "method": "One abrupt interface between two stoichiometric slabs in vacuum, at 0 K, with the film strained to the substrate. Each crystal was relaxed beforehand in r²SCAN+rVV10 in VASP. The learned potential PET-MAD ranked its faces and endings, and with D3 chose the arrangement, and but for a ferromagnet set the film's thinning and inner displacements and each slab's far face, which DFT holds as they are. r²SCAN+rVV10 in our DFT code (PAW, 480 eV, dipole correction) relaxed up to 6 Å on each side of the interface, and the same atoms of each slab alone, for up to three pairs of endings. The values are those of the pair with the highest work of separation less what its two cuts cost in the potential. Band edges are those of the unstrained bulk crystals in HSE06, plus any spin–orbit shift from r²SCAN in VASP, lined up by the atoms' potentials in each slab's middle, and followed to the interface along any field there.", "check_against_measurements": {"summary": "The barriers were compared with published measurements on 249 pairs, whatever face was measured and with a pair's two barriers related by its measured gap, and were 0.45 eV off for electrons and 0.53 for holes (root mean square), with the largest misses on wide gaps. Their differences between two substrates under one metal beat predicting none, though for electrons only narrowly without the gaps of over 5 eV, but those between two metals on one substrate didn't: they were 0.44 eV off against 0.38, though 70% of those measured at 0.2 eV or more had the right sign. The works were compared with those of 62 pairs, mostly from liquid drops on ceramics or glass and then raised by 28% (the median by which the solid metals' calculated surface energies exceed their liquids' measured surface tensions), and were 0.76 J/m² too high on average, most of all on nitrides, SiC and diamond, and their differences were worse than predicting none (1.04 against 0.54 J/m²). The dipole is unchecked. Where two metals' barriers were calculated to differ by 0.65 eV or more, the measured difference was typically a third of that, so a ranking of metals is the calculation's, and may not hold in real contacts. The 25 electron barriers that were calculated at 0.6 eV or less, with 1.5 eV or more for holes, were 0.5 eV too low on average. About a fifth of the library was added after this comparison: most of its magnets, ordered alloys and semimetals, every crystal of over 24 atoms, and those with Pr, Nd or a noble gas. Eleven electron barriers with those metals, seven of them Cr's, were then 0.77 eV off, or 0.43 without Cr on BN, which was 2.2 eV too low. Three more were stopped unfinished.", "properties": {"electron barrier": {"bar": "missed, with an error in a change of substrate of 0.63 eV, against a bar of 0.40 and 1.31 for predicting no change", "least_change_taken_as_resolved": "0.65 eV"}, "hole barrier": {"bar": "missed, with an error in a change of substrate of 0.80 eV, against a bar of 0.40 and 1.71 for predicting no change", "least_change_taken_as_resolved": "0.8 eV"}}, "failed": {"a barrier's change between two metals on one substrate": "an error of 0.44 eV, against a bar of 0.40 and 0.38 for predicting no change", "work of separation": "an error in a change of 1.04 J/m², against a bar of 0.45 and 0.54 for predicting no change"}}, "known_limit": "Against measurements of liquid metals on crystals with a gap, this method's works of separation did worse than predicting no change. They are those of ideal, clean faces, and can be many times the measured ones, above all on diamond, SiC and nitrides. Where a line on other endings gives only their values, their warnings weren't printed. Such an ending may have a field, charge in its bands, next to no gap or rearranged atoms, as about half of those in a test of junctions did.", "warnings": ["Nothing tests whether the two crystals would react, or whether this interface could be grown. Other faces, endings or oxygen contents can give very different values."], "substrate": {"formula": "CaGeN2", "space_group": "I-42d", "lattice_lengths_A": [5.435, 5.435, 7.067], "face": "(110)", "cells_in_the_ending": 1, "outer_planes_before_relaxing": "N, CaGe at 0.3 Å, N at 0.6 Å, N at 1.9 Å", "hse06_gap_eV": 4.01, "spin_orbit_coupling_included": true, "bare_ionisation_energy_eV": 5.05, "bare_electron_affinity_eV": 1.04}, "film": {"formula": "Ni3Sn4", "space_group": "C2/m", "lattice_lengths_A": [12.135, 4.041, 5.201], "face": "(20-1)", "cells_in_the_ending": 1, "outer_planes_before_relaxing": "Sn, Ni at 0.3 Å, Ni at 0.7 Å, Ni at 1.2 Å", "bare_work_function_eV": 4.44}, "fit": "3 cells of Ni₃Sn₄(20-1) on 3 of CaGeN₂(110), with [112] along [001], in 81.5 Å² and 183 atoms; the film is strained by −0.4% and −1.9% in the plane and +1.0% along its normal", "values": {"electron_barrier_eV": 2.27, "hole_barrier_eV": 1.74, "work_of_separation_J_per_m2": 1.48, "shortest_distance_across_A": 1.91, "interface_dipole_eV": 1.14}, "standard_errors": {}, "definitions": {"electron_barrier_eV": "The substrate's conduction edge less the Fermi level.", "hole_barrier_eV": "The Fermi level less the substrate's valence edge.", "work_of_separation_J_per_m2": "The energy to part the interface into two relaxed slabs, with the film still strained.", "shortest_distance_across_A": "The shortest distance between an atom of the substrate and one of the film.", "interface_dipole_eV": "How far joining raises the film's levels against the substrate's, from where a common vacuum level puts them."}, "search": ["the learned potential PET-MAD, with D3's dispersion, relaxed 96 placings of 3 pairs of endings, and has a work of separation of 1.57 J/m² for this one", "CaGeN₂ ends, before relaxing and in one cell of its face, in N, CaGe at 0.3 Å, N at 0.6 Å, N at 1.9 Å", "Ni₃Sn₄ ends, before relaxing and in one cell of its face, in Sn, Ni at 0.3 Å, Ni at 0.7 Å, Ni at 1.2 Å"], "other_endings": ["in the same DFT with Ni₃Sn₄ ending in Sn, Sn at 1.3 Å, Ni at 1.7 Å, Ni at 2.1 Å, which ranks 0.44 J/m² behind: electron barrier 2.17 eV, hole barrier 1.84 eV, dipole +1.18 eV and work of separation 1.05 J/m²", "in the same DFT with Ni₃Sn₄ ending in Sn₂, Sn at 1.6 Å, Ni at 1.9 Å, Ni at 2.4 Å, which ranks 0.63 J/m² behind: electron barrier 2.27 eV, hole barrier 1.74 eV, dipole +1.40 eV and work of separation 0.84 J/m²"], "bonding": "shortest distance across 1.91 Å (Ni–N, the film's atom first); contacts within 1.17 times their covalent radii and 0.7 Å of both atoms' shortest: Ni–N 3.7 per nm² at 1.91–2.20 Å, Sn–N 3.7 per nm² at 2.13–2.23 Å, Ni–Ge 3.7 per nm² at 2.33–2.66 Å, Ni–Ca 3.7 per nm² at 2.82–3.10 Å, Sn–Ge 2.5 per nm² at 2.86–2.91 Å, Sn–Ca 2.5 per nm² at 3.27–3.52 Å", "structure": {"cell_A": [[4.783, 5.202, 0.0], [-10.879, 5.202, 0.0], [0.0, 0.0, 44.8]], "symbols": "N Ca Ge N N Ca Ge N N Ca Ge N N Ca Ge N N Ca Ge N N Ca Ge N N Ca Ge N N Ca Ge N N Ca Ge N N Ca Ge N N Ca Ge N N Ca Ge N N Ca Ge N N Ca Ge N N Ca Ge N N Ca Ge N N Ca Ge N N Ca Ge N N Ca Ge N N Ca Ge N N Ca Ge N N Ca Ge N N Ca Ge N N Ca Ge N N Ca Ge N N Ca Ge N N Ca Ge N N Ca Ge N N Ca Ge N N Ca Ge N Sn Sn Sn Ni Ni Ni Sn Sn Sn Sn Ni Ni Ni Sn Sn Sn Sn Ni Ni Ni Sn Sn Sn Sn Ni Ni Ni Sn Sn Sn Sn Ni Ni Ni Sn Sn Sn Sn Ni Ni Ni Sn Sn Sn Sn Ni Ni Ni Sn Sn Sn Sn Ni Ni Ni Sn Sn Sn Sn Ni Ni Ni Sn", "substrate_atoms": 120, "positions_from_the_learned_potential_A": [[-6.43, 5.14, 6.73], [-6.0, 7.64, 6.85], [-2.82, 5.35, 7.36], [-3.8, 6.9, 7.46], [-8.61, 4.33, 8.76], [-5.53, 5.26, 8.95], [-3.28, 7.8, 9.02], [-1.48, 7.37, 9.25], [-4.1, 7.34, 10.62], [-2.99, 5.22, 10.94], [-5.88, 7.81, 10.89], [-6.02, 4.35, 11.2], [-1.03, 6.95, 12.51], [-3.27, 7.8, 12.81], [-5.66, 5.2, 12.81], [-9.09, 4.76, 13.12], [-6.48, 4.76, 14.43], [-5.88, 7.8, 14.74], [-3.05, 5.2, 14.74], [-3.64, 6.95, 15.04], [-8.64, 4.35, 16.35], [-5.66, 5.2, 16.66], [-3.27, 7.8, 16.66], [-1.48, 7.36, 16.96], [-4.09, 7.36, 18.27], [-3.05, 5.2, 18.58], [-5.88, 7.8, 18.58], [-6.03, 4.35, 18.88], [-1.04, 6.95, 20.2], [-3.27, 7.77, 20.5], [-5.66, 5.2, 20.5], [-9.1, 4.72, 20.79], [-6.5, 4.77, 22.12], [-5.84, 7.89, 22.41], [-3.06, 5.15, 22.44], [-3.62, 6.89, 22.73], [-8.85, 4.25, 23.94], [-5.73, 5.32, 24.38], [-3.35, 7.74, 24.35], [-1.51, 7.75, 24.75], [4.01, 5.14, 6.73], [-0.34, 2.44, 6.85], [-8.04, 5.35, 7.36], [-9.02, 6.9, 7.46], [1.84, 4.33, 8.76], [-10.75, 5.26, 8.95], [2.38, 2.59, 9.02], [-6.7, 7.37, 9.25], [1.56, 2.14, 10.62], [-8.22, 5.22, 10.94], [-0.22, 2.61, 10.89], [-6.46, 9.55, 11.2], [-6.25, 6.95, 12.51], [2.39, 2.6, 12.81], [-0.0, 0.0, 12.81], [1.35, 4.76, 13.12], [3.96, 4.76, 14.43], [-0.22, 2.6, 14.74], [-8.27, 5.2, 14.74], [-8.86, 6.95, 15.04], [1.8, 4.35, 16.35], [-0.0, 0.0, 16.66], [2.39, 2.6, 16.66], [-6.7, 7.36, 16.96], [1.57, 2.16, 18.27], [-8.27, 5.2, 18.58], [-0.22, 2.6, 18.58], [-6.47, 9.55, 18.88], [-6.23, 6.95, 20.19], [-8.43, 7.81, 20.47], [0.01, 0.02, 20.47], [1.33, 4.74, 20.74], [3.96, 4.79, 22.06], [-0.07, 2.63, 22.44], [-8.29, 5.18, 22.39], [-8.69, 6.93, 22.68], [1.78, 4.2, 23.86], [4.34, 5.06, 24.39], [-8.37, 7.75, 24.32], [-6.54, 7.76, 24.66], [-1.21, 5.14, 6.73], [-0.78, 7.64, 6.85], [2.4, 5.35, 7.36], [-3.36, 1.7, 7.46], [-3.39, 4.33, 8.76], [-0.31, 5.26, 8.95], [-2.84, 2.59, 9.02], [-1.04, 2.17, 9.25], [-3.66, 2.14, 10.62], [2.23, 5.22, 10.94], [-5.44, 2.61, 10.89], [-0.8, 4.35, 11.2], [-0.59, 1.74, 12.51], [-2.83, 2.6, 12.81], [-0.44, 5.2, 12.81], [-3.87, 4.76, 13.12], [-1.26, 4.76, 14.43], [-5.44, 2.6, 14.74], [2.17, 5.2, 14.74], [-3.2, 1.74, 15.04], [-3.42, 4.35, 16.35], [-0.44, 5.2, 16.66], [-2.83, 2.6, 16.66], [-1.04, 2.16, 16.96], [-3.65, 2.16, 18.27], [2.17, 5.2, 18.58], [-5.44, 2.6, 18.58], [-0.81, 4.35, 18.88], [-0.58, 1.76, 20.2], [-2.83, 2.59, 20.51], [-0.46, 5.21, 20.5], [-3.88, 4.74, 20.8], [-1.27, 4.73, 22.14], [-5.45, 2.73, 22.46], [2.18, 5.15, 22.32], [-3.3, 1.65, 22.73], [-3.62, 4.24, 23.98], [-0.08, 5.4, 24.17], [-2.83, 2.61, 24.27], [-1.03, 2.24, 24.55], [-0.54, 2.42, 38.07], [3.21, 4.68, 37.85], [0.44, 5.35, 36.51], [-2.1, 1.5, 36.09], [0.23, 2.88, 35.7], [2.47, 4.23, 35.21], [-0.02, 0.4, 35.06], [1.91, 6.24, 33.61], [0.94, 3.33, 33.33], [0.13, 0.49, 32.03], [0.38, 5.33, 31.7], [-2.11, 1.49, 31.26], [0.2, 2.85, 30.87], [2.47, 4.23, 30.47], [-9.2, 6.62, 29.17], [-1.36, 1.92, 28.94], [2.66, 4.42, 27.39], [0.1, 0.5, 27.35], [0.37, 5.32, 26.97], [-2.18, 1.56, 26.25], [0.08, 2.87, 26.25], [-4.6, 9.35, 38.07], [-5.64, 6.42, 37.85], [-8.41, 7.09, 36.51], [-6.17, 8.44, 36.09], [-8.62, 4.62, 35.7], [-6.38, 5.97, 35.21], [-4.08, 7.34, 35.06], [-6.94, 7.97, 33.61], [-7.91, 5.06, 33.33], [-3.94, 7.42, 32.03], [-8.47, 7.07, 31.7], [-6.18, 8.43, 31.26], [-8.66, 4.59, 30.78], [-6.39, 5.96, 30.51], [-2.43, 8.34, 29.08], [-5.45, 8.85, 28.9], [-6.21, 5.99, 27.53], [-3.95, 7.48, 26.97], [-8.55, 7.13, 26.66], [-6.24, 8.29, 26.46], [-8.76, 4.68, 26.13], [-2.57, 5.89, 38.07], [-3.6, 2.95, 37.85], [-6.38, 3.62, 36.51], [-4.13, 4.97, 36.09], [-1.8, 6.35, 35.7], [-4.34, 2.5, 35.21], [-2.05, 3.87, 35.06], [-4.91, 4.5, 33.61], [-1.09, 6.8, 33.33], [-1.9, 3.95, 32.03], [-6.44, 3.6, 31.7], [-4.15, 4.96, 31.26], [-1.86, 6.38, 30.82], [-4.36, 2.5, 30.47], [-0.36, 4.86, 29.31], [-3.42, 5.44, 28.98], [-4.13, 2.6, 27.42], [-1.86, 3.97, 27.48], [-6.42, 3.58, 26.66], [-4.05, 4.96, 26.58], [-1.87, 6.28, 26.38]], "relaxed_positions_A": [[-6.43, 5.14, 6.73], [-6.0, 7.64, 6.85], [-2.82, 5.35, 7.36], [-3.8, 6.9, 7.46], [-8.61, 4.33, 8.76], [-5.53, 5.26, 8.95], [-3.28, 7.8, 9.02], [-1.48, 7.37, 9.25], [-4.1, 7.34, 10.62], [-2.99, 5.22, 10.94], [-5.88, 7.81, 10.89], [-6.02, 4.35, 11.2], [-1.03, 6.95, 12.51], [-3.27, 7.8, 12.81], [-5.66, 5.2, 12.81], [-9.09, 4.76, 13.12], [-6.48, 4.76, 14.43], [-5.88, 7.8, 14.74], [-3.05, 5.2, 14.74], [-3.64, 6.95, 15.04], [-8.64, 4.35, 16.35], [-5.66, 5.2, 16.66], [-3.27, 7.8, 16.66], [-1.48, 7.36, 16.96], [-4.09, 7.36, 18.27], [-3.05, 5.2, 18.58], [-5.88, 7.8, 18.58], [-6.03, 4.35, 18.88], [-1.03, 6.96, 20.21], [-3.27, 7.76, 20.49], [-5.66, 5.2, 20.5], [-9.1, 4.71, 20.79], [-6.49, 4.77, 22.13], [-5.82, 7.89, 22.41], [-3.06, 5.15, 22.43], [-3.62, 6.9, 22.74], [-8.84, 4.25, 23.95], [-5.71, 5.31, 24.4], [-3.35, 7.74, 24.37], [-1.51, 7.74, 24.77], [4.01, 5.14, 6.73], [-0.34, 2.44, 6.85], [-8.04, 5.35, 7.36], [-9.02, 6.9, 7.46], [1.84, 4.33, 8.76], [-10.75, 5.26, 8.95], [2.38, 2.59, 9.02], [-6.7, 7.37, 9.25], [1.56, 2.14, 10.62], [-8.22, 5.22, 10.94], [-0.22, 2.61, 10.89], [-6.46, 9.55, 11.2], [-6.25, 6.95, 12.51], [2.39, 2.6, 12.81], [0.0, 0.0, 12.81], [1.35, 4.76, 13.12], [3.96, 4.76, 14.43], [-0.22, 2.6, 14.74], [-8.27, 5.2, 14.74], [-8.86, 6.95, 15.04], [1.8, 4.35, 16.35], [0.0, 0.0, 16.66], [2.39, 2.6, 16.66], [-6.7, 7.36, 16.96], [1.57, 2.16, 18.27], [-8.27, 5.2, 18.58], [-0.22, 2.6, 18.58], [-6.47, 9.55, 18.88], [-6.23, 6.95, 20.19], [-8.43, 7.82, 20.47], [0.01, 0.02, 20.48], [1.33, 4.74, 20.74], [3.95, 4.76, 22.06], [-0.05, 2.66, 22.45], [-8.28, 5.17, 22.4], [-8.7, 6.92, 22.68], [1.75, 4.19, 23.86], [4.34, 5.06, 24.38], [-8.36, 7.74, 24.32], [-6.54, 7.78, 24.64], [-1.21, 5.14, 6.73], [-0.78, 7.64, 6.85], [2.4, 5.35, 7.36], [-3.36, 1.7, 7.46], [-3.39, 4.33, 8.76], [-0.31, 5.26, 8.95], [-2.84, 2.59, 9.02], [-1.04, 2.17, 9.25], [-3.66, 2.14, 10.62], [2.23, 5.22, 10.94], [-5.44, 2.61, 10.89], [-0.8, 4.35, 11.2], [-0.59, 1.74, 12.51], [-2.83, 2.6, 12.81], [-0.44, 5.2, 12.81], [-3.87, 4.76, 13.12], [-1.26, 4.76, 14.43], [-5.44, 2.6, 14.74], [2.17, 5.2, 14.74], [-3.2, 1.74, 15.04], [-3.42, 4.35, 16.35], [-0.44, 5.2, 16.66], [-2.83, 2.6, 16.66], [-1.04, 2.16, 16.96], [-3.65, 2.16, 18.27], [2.17, 5.2, 18.58], [-5.44, 2.6, 18.58], [-0.81, 4.35, 18.88], [-0.57, 1.76, 20.21], [-2.82, 2.59, 20.52], [-0.46, 5.21, 20.5], [-3.87, 4.76, 20.8], [-1.26, 4.75, 22.14], [-5.45, 2.73, 22.47], [2.17, 5.14, 22.32], [-3.3, 1.64, 22.73], [-3.63, 4.24, 23.96], [-0.08, 5.44, 24.17], [-2.82, 2.62, 24.25], [-1.01, 2.22, 24.54], [-0.52, 2.42, 38.11], [3.23, 4.68, 37.89], [0.46, 5.35, 36.55], [-2.08, 1.5, 36.13], [0.25, 2.88, 35.74], [2.49, 4.23, 35.25], [-0.0, 0.4, 35.1], [1.93, 6.24, 33.65], [0.96, 3.33, 33.37], [0.15, 0.49, 32.07], [0.4, 5.33, 31.74], [-2.1, 1.49, 31.3], [0.19, 2.83, 30.93], [2.47, 4.22, 30.48], [-9.21, 6.62, 29.18], [-1.34, 1.93, 28.97], [2.64, 4.42, 27.39], [0.1, 0.5, 27.36], [0.37, 5.33, 26.99], [-2.18, 1.57, 26.23], [0.08, 2.87, 26.24], [-4.58, 9.35, 38.11], [-5.62, 6.42, 37.89], [-8.39, 7.09, 36.55], [-6.15, 8.44, 36.13], [-8.6, 4.62, 35.74], [-6.36, 5.97, 35.25], [-4.06, 7.34, 35.1], [-6.92, 7.97, 33.65], [-7.89, 5.06, 33.37], [-3.92, 7.42, 32.07], [-8.45, 7.07, 31.74], [-6.16, 8.43, 31.3], [-8.66, 4.58, 30.82], [-6.39, 5.96, 30.5], [-2.44, 8.33, 29.12], [-5.44, 8.85, 28.92], [-6.2, 6.01, 27.55], [-3.94, 7.52, 26.95], [-8.56, 7.12, 26.68], [-6.26, 8.3, 26.46], [-8.75, 4.7, 26.13], [-2.55, 5.89, 38.11], [-3.59, 2.95, 37.89], [-6.36, 3.62, 36.55], [-4.12, 4.97, 36.13], [-1.79, 6.35, 35.74], [-4.33, 2.5, 35.25], [-2.03, 3.87, 35.1], [-4.89, 4.5, 33.65], [-1.07, 6.8, 33.37], [-1.89, 3.95, 32.07], [-6.42, 3.6, 31.74], [-4.13, 4.96, 31.3], [-1.86, 6.36, 30.89], [-4.35, 2.48, 30.46], [-0.34, 4.85, 29.33], [-3.38, 5.42, 29.03], [-4.12, 2.61, 27.43], [-1.83, 3.98, 27.49], [-6.42, 3.59, 26.69], [-4.06, 4.98, 26.66], [-1.87, 6.29, 26.41]], "largest_force_eV_per_A": 0.021}, "run_times": ["structure search with the learned potential PET-MAD and D3 (183 atoms): 581 s on 16 vCPUs (AMD EPYC).", "r²SCAN+rVV10 potentials and edges of a bulk crystal in our DFT code (8 atoms): 5 s on 16 vCPUs (AMD EPYC).", "HSE06 band edges of a bulk crystal in our DFT code (8 atoms): 9 s on 16 vCPUs (Intel Xeon).", "r²SCAN+rVV10 relaxation of a slab in our DFT code, 7 runs (63 to 183 atoms): 125 to 1,499 s each on 16 vCPUs (AMD EPYC, Intel Xeon).", "r²SCAN+rVV10 single point of a slab in our DFT code, 3 runs (183 atoms): 357 to 893 s each on 60 vCPUs (AMD EPYC, Intel Xeon).", "r²SCAN+rVV10 single point of a slab in our DFT code, 4 runs (63 to 120 atoms): 190 to 465 s each on 16 vCPUs (AMD EPYC, Intel Xeon)."]}